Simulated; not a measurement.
{"material": "amorphous Si₈₂Mg₁₈ oxide", "family": "silicate, aluminate and oxynitride glasses", "design": {"Al": 0, "Mg": 18, "Sr": 0, "La": 0, "Y": 0, "Sc": 0, "Ta": 0, "Ti": 0, "nitrogen": 0}, "nominal_atomic_percent": {"Si": 29.08, "Mg": 6.38, "O": 64.54}, "method": "One small cell of this glass, which a learned potential quenched from the melt. r²SCAN in the DFT code relaxed the atoms without spin, in a cell whose volume the potential had set, and HSE06 was run on the result. A gap lies between a cell's highest filled and lowest empty levels at Γ, so tail and defect states count. The formation energy is from the elements' crystals and O₂ and N₂ molecules, with no correction. The quench is many orders of magnitude faster than any real melt's, and the glass has no hydrogen or pores, so a deposited film may be denser or lighter. This composition may crystallise or unmix when it is really melted.", "check_against_measurements": "None of these values has been checked against measurements.", "atoms_in_the_cell": {"Mg": 5, "O": 51, "Si": 23}, "shows_crystalline_order": false, "formation_energy_ev_per_atom": -2.909, "r2scan_gap_ev": 4.381, "hse06_gap_ev": 5.467, "relaxation": {"converged": true, "steps": 6, "energy_change_ev": -0.091, "largest_force_left_ev_per_angstrom": 0.034}, "structure_from_the_learned_potential": {"cubic_cell_side_angstrom": 10.512, "positions_angstrom": {"Mg": [[9.569, 6.695, 3.659], [4.398, 7.652, 4.289], [6.013, 5.897, 6.236], [4.304, 7.596, 7.515], [10.5, 2.329, 1.451]], "O": [[9.993, 4.383, 5.658], [3.149, 1.988, 4.103], [4.001, 0.291, 2.311], [7.639, 6.815, 2.237], [5.912, 4.722, 2.511], [4.226, 3.773, 5.698], [6.764, 9.854, 8.085], [3.699, 6.218, 8.651], [8.403, 8.954, 1.014], [8.675, 2.078, 1.366], [1.684, 1.762, 1.976], [2.439, 5.123, 4.126], [10.119, 7.103, 0.189], [4.624, 9.597, 0.089], [1.933, 4.53, 6.587], [0.6, 6.028, 2.365], [7.375, 4.639, 6.35], [6.313, 7.362, 7.535], [2.095, 6.201, 0.198], [9.989, 10.372, 5.386], [5.002, 1.065, 8.958], [0.176, 4.41, 0.292], [2.42, 0.333, 9.663], [8.274, 2.577, 4.945], [4.351, 9.014, 5.626], [6.388, 3.201, 0.487], [10.5, 9.75, 10.219], [4.134, 2.859, 1.846], [2.409, 3.917, 9.495], [0.766, 2.129, 6.147], [7.426, 0.09, 4.963], [8.252, 5.094, 3.902], [0.649, 7.128, 4.585], [0.301, 0.307, 7.927], [3.745, 9.51, 7.981], [4.434, 4.951, 0.339], [4.066, 1.145, 6.387], [2.937, 7.455, 3.089], [0.499, 1.966, 9.982], [6.405, 0.712, 1.265], [8.347, 8.538, 6.349], [6.834, 1.687, 7.012], [6.101, 6.618, 4.35], [7.564, 1.419, 9.525], [8.54, 8.673, 3.686], [1.97, 10.22, 6.055], [8.573, 8.221, 8.958], [5.754, 2.009, 4.591], [3.992, 6.309, 5.95], [0.088, 3.76, 8.16], [6.038, 8.964, 2.357]], "Si": [[0.614, 5.968, 0.731], [7.486, 8.444, 7.751], [0.843, 3.535, 9.552], [4.281, 2.234, 5.193], [9.409, 8.523, 10.31], [0.576, 3.682, 6.603], [6.861, 5.761, 3.245], [3.124, 4.98, 5.6], [3.219, 5.348, 9.855], [0.611, 0.522, 6.344], [3.948, 10.405, 9.36], [8.619, 9.55, 5.122], [5.239, 10.168, 1.513], [7.595, 8.456, 2.308], [0.811, 0.414, 9.452], [3.169, 1.717, 2.5], [6.546, 0.906, 8.396], [8.43, 4.157, 5.301], [3.537, 10.121, 6.402], [7.077, 1.6, 5.411], [7.326, 1.87, 0.584], [5.196, 3.911, 1.282], [1.741, 6.543, 3.583]]}}, "structure_relaxed_by_dft": {"cubic_cell_side_angstrom": 10.512, "positions_angstrom": {"Mg": [[9.555, 6.663, 3.626], [4.362, 7.601, 4.306], [6.015, 5.904, 6.255], [4.291, 7.582, 7.506], [10.511, 2.26, 1.48]], "O": [[9.983, 4.387, 5.662], [3.144, 1.905, 4.114], [4.008, 0.256, 2.307], [7.695, 6.834, 2.281], [5.916, 4.749, 2.506], [4.171, 3.73, 5.699], [6.759, 9.887, 8.048], [3.735, 6.19, 8.647], [8.445, 8.969, 1.024], [8.676, 2.062, 1.382], [1.71, 1.726, 1.972], [2.397, 5.122, 4.149], [10.159, 7.149, 0.162], [4.617, 9.593, 0.072], [1.912, 4.546, 6.62], [0.581, 6.033, 2.344], [7.356, 4.628, 6.346], [6.311, 7.38, 7.538], [2.113, 6.206, 0.187], [9.988, 10.396, 5.397], [5.004, 1.08, 8.968], [0.157, 4.443, 0.252], [2.425, 0.363, 9.669], [8.286, 2.573, 4.948], [4.318, 8.944, 5.666], [6.412, 3.218, 0.491], [10.502, 9.787, 10.201], [4.17, 2.829, 1.886], [2.386, 3.933, 9.479], [0.791, 2.135, 6.09], [7.412, 0.102, 4.999], [8.252, 5.084, 3.909], [0.596, 7.106, 4.584], [0.323, 0.363, 7.916], [3.73, 9.502, 7.998], [4.42, 4.932, 0.351], [4.099, 1.096, 6.387], [2.903, 7.449, 3.107], [0.495, 1.98, 10.011], [6.395, 0.73, 1.229], [8.352, 8.547, 6.349], [6.82, 1.744, 7.019], [6.11, 6.622, 4.363], [7.579, 1.43, 9.52], [8.551, 8.718, 3.692], [1.972, 10.203, 6.044], [8.56, 8.27, 8.959], [5.753, 2.027, 4.596], [3.998, 6.264, 5.945], [0.06, 3.69, 8.142], [6.069, 8.971, 2.312]], "Si": [[0.632, 5.986, 0.715], [7.472, 8.467, 7.741], [0.829, 3.543, 9.543], [4.267, 2.2, 5.203], [9.424, 8.548, 10.293], [0.57, 3.673, 6.596], [6.869, 5.768, 3.257], [3.099, 4.959, 5.603], [3.225, 5.342, 9.85], [0.635, 0.535, 6.329], [3.947, 10.416, 9.352], [8.621, 9.571, 5.137], [5.248, 10.169, 1.483], [7.621, 8.478, 2.312], [0.82, 0.449, 9.444], [3.188, 1.683, 2.504], [6.542, 0.936, 8.391], [8.42, 4.152, 5.314], [3.539, 10.089, 6.41], [7.072, 1.62, 5.423], [7.341, 1.885, 0.572], [5.202, 3.905, 1.295], [1.713, 6.54, 3.597]]}}, "run_times": ["a learned potential's quench at 7 K/ps in LAMMPS, 4 melts to a run, 4 runs (398 to 401 atoms): 4,065 to 4,146 s each on 4 vCPUs (AMD EPYC).", "a learned potential's quench of 6 small cells in LAMMPS (79 atoms): 232 s on 4 vCPUs (AMD EPYC).", "r²SCAN relaxation, 6 runs (79 atoms): 32 to 89 s each on 16 vCPUs (Intel Xeon).", "r²SCAN single point, 6 runs (79 atoms): 9 to 13 s each on 16 vCPUs (Intel Xeon).", "HSE06 single point, 6 runs (79 atoms): 25 to 46 s each on 16 vCPUs (Intel Xeon)."]}